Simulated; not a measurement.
{"material": "F-43m ScAuSn(110) on I4/mmm Sr₂TiO₄(001)", "family": "junctions of semiconductors and insulators", "design": {"substrate": "Sr2TiO4", "film": "ScAuSn", "fit": 1}, "method": "One abrupt interface between two stoichiometric slabs in vacuum, at 0 K, with the film strained to the substrate. Indices are on the axes of each space group's standard setting. Each crystal was relaxed beforehand in r²SCAN+rVV10 in VASP. The learned potential PET-MAD ranked its faces and endings, and with D3 chose the arrangement, and but for magnetic metals and some other magnets set the film's thinning and inner displacements and each slab's far face, which DFT holds as they are. r²SCAN+rVV10 in our DFT code (PAW, 480 eV, dipole correction) relaxed up to 6 Å on each side of the interface, and the same atoms of each slab alone, for up to three pairs of endings. The values are those of the pair with the highest work of separation less the cost of its two cuts, which is the potential's less what the bare slabs gain in DFT. Band edges are those of the unstrained bulk crystals in HSE06, plus any spin–orbit shift from r²SCAN in VASP, lined up by the atoms' potentials in each slab's middle, and followed to the interface along any field there.", "check_against_measurements": {"summary": "The valence offsets were compared with published measurements on 103 pairs, whatever face was measured, and the conduction offsets on 40, many of them derived from measured gaps. They were 0.91 and 0.93 eV off (root mean square). Half of the valence offsets were within 0.38 eV, but 19 missed by over 1 eV, and the worst by 3.9 eV. Sorted afterwards, those with a face that is said to be made neutral by a partly filled plane, or with a warning of a field, did no better than predicting no change, and those with a gap of over 6 eV were about 1.2 eV off. The work and the dipole are unchecked. About a fifth of the library was added after this comparison: most of its magnets, ordered alloys and semimetals, every crystal of over 24 atoms, and those with Pr, Nd or a noble gas.", "properties": {"valence offset": {"bar": "missed, with a mean error in a change of 0.92 eV, against a bar of 0.35 and 1.76 for predicting no change", "least_change_taken_as_resolved": "0.95 eV"}, "conduction offset": {"bar": "missed, with a mean error in a change of 0.70 eV, against a bar of 0.35 and 1.42 for predicting no change", "least_change_taken_as_resolved": "0.95 eV"}}}, "known_limit": "Our DFT code often warns that a k-mesh, which is shifted off Γ, lacks the crystal's symmetry. For 107 bulk crystals with that warning, the HSE06 gaps were within 0.1 eV of VASP's. Its effect on the slabs is untested.", "warnings": ["Nothing tests how far the two crystals would react in time, or whether this interface could be grown. Other faces, endings or oxygen contents can give very different values."], "caution": "Some of these results are doubtful; see the notes after them.", "substrate": {"formula": "Sr2TiO4", "space_group": "I4/mmm", "lattice_lengths_A": [3.881, 3.881, 12.579], "face": "(001)", "cells_in_the_ending": 1, "outer_planes_before_relaxing": "SrO, TiO₂ at 2.0 Å", "on_the_relaxed_bare_face": "each element's outermost atom lies at a depth of 0.0 Å for O, 0.2 Å for Sr and 1.9 Å for Ti", "hse06_gap_eV": 3.53, "r2scan_rvv10_gap_without_spin_orbit_coupling_eV": 2.43, "spin_orbit_coupling_included": true, "bare_ionisation_energy_eV": 4.86, "bare_electron_affinity_eV": 1.32}, "film": {"formula": "ScAuSn", "space_group": "F-43m", "lattice_lengths_A": [6.45, 6.45, 6.45], "face": "(110)", "cells_in_the_ending": 1, "outer_planes_before_relaxing": "ScAuSn, ScAuSn at 2.3 Å", "on_the_relaxed_bare_face": "each element's outermost atom lies at a depth of 0.0 Å for Sn, 0.3 Å for Sc and 0.3 Å for Au", "note": "The lattice lengths are the unstrained crystal's, and the bare levels the strained film's.", "hse06_gap_eV": 0.16, "r2scan_rvv10_gap_without_spin_orbit_coupling_eV": 0.22, "spin_orbit_coupling_included": true, "bare_ionisation_energy_eV": 4.2, "bare_electron_affinity_eV": 4.04}, "fit": "3 cells of ScAuSn(110) on 6 of Sr₂TiO₄(001), with [1-1-2] along [010], in 90.4 Å² and 216 atoms; the film is strained by +4.2% and −1.7% in the plane and −0.6% along its normal", "values": {"valence_offset_eV": 3.8, "conduction_offset_eV": 0.42, "work_of_separation_J_per_m2": 1.24, "shortest_distance_across_A": 1.88, "interface_dipole_eV": 3.14, "alignment": "a broken gap (type III), with the lower conduction edge in Sr₂TiO₄ and the higher valence edge in ScAuSn"}, "standard_errors": {"valence_offset_eV": 0.2, "conduction_offset_eV": 0.2, "interface_dipole_eV": 0.2}, "definitions": {"valence_offset_eV": "The film's valence edge less the substrate's.", "conduction_offset_eV": "The film's conduction edge less the substrate's.", "work_of_separation_J_per_m2": "The energy to part the interface into two relaxed slabs, with the film still strained.", "shortest_distance_across_A": "The shortest distance between an atom of the substrate and one of the film.", "interface_dipole_eV": "How far joining raises the film's levels against the substrate's, from where a common vacuum level puts them.", "standard_errors": "Rough allowances for tied endings, a field in a slab, charge in r²SCAN's bands or a semimetal's gap on the k-mesh. They aren't statistical, and leave out the method's own error."}, "search": ["the learned potential PET-MAD, with D3's dispersion, relaxed 32 placings, and has a work of separation of 1.28 J/m² for this one", "Sr₂TiO₄ ends, before relaxing and in one cell of its face, in SrO, TiO₂ at 2.0 Å", "ScAuSn ends, before relaxing and in one cell of its face, in ScAuSn, ScAuSn at 2.3 Å"], "other_endings": [], "bonding": "shortest distance across 1.88 Å (Sc–O, the film's atom first); contacts within 1.17 times their covalent radii and 0.7 Å of both atoms' shortest: Sc–O 3.3 per nm² at 1.88–1.98 Å, Sn–Sr 4.4 per nm² at 3.21–3.76 Å, Au–Sr 4.4 per nm² at 3.28–3.87 Å", "structure": {"cell_A": [[7.763, 0.0, 0.0], [0.0, 11.644, 0.0], [0.0, 0.0, 53.76]], "symbols": "O Sr Ti O O Sr O O Sr Ti O O Sr O O Sr Ti O O Sr O O Sr Ti O O Sr O O Sr Ti O O Sr O O Sr Ti O O Sr O O Sr Ti O O Sr O O Sr Ti O O Sr O O Sr Ti O O Sr O O Sr Ti O O Sr O O Sr Ti O O Sr O O Sr Ti O O Sr O O Sr Ti O O Sr O O Sr Ti O O Sr O O Sr Ti O O Sr O O Sr Ti O O Sr O O Sr Ti O O Sr O O Sr Ti O O Sr O Sc Au Sn Sc Au Sn Sc Au Sn Sc Au Sn Sc Au Sn Sc Au Sn Sc Au Sn Sc Au Sn Sc Au Sn Sc Au Sn Sc Au Sn Sc Au Sn Sc Au Sn Sc Au Sn Sc Au Sn Sc Au Sn Sc Au Sn Sc Au Sn Sc Au Sn Sc Au Sn Sc Au Sn Sc Au Sn Sc Au Sn Sc Au Sn Sc Au Sn Sc Au Sn Sc Au Sn Sc Au Sn Sc Au Sn Sc Au Sn", "substrate_atoms": 126, "positions_from_the_learned_potential_A": [[7.76, 11.64, 6.84], [1.95, 1.95, 7.01], [0.0, 0.0, 8.78], [1.94, 0.0, 8.8], [7.76, 1.94, 8.8], [1.94, 1.94, 10.64], [7.76, 0.0, 10.8], [1.94, 1.94, 13.11], [0.0, 0.0, 13.27], [1.94, 1.94, 15.1], [0.0, 1.94, 15.1], [1.94, 0.0, 15.1], [0.0, 0.0, 16.93], [1.94, 1.94, 17.09], [0.02, 11.63, 19.41], [1.95, 1.94, 19.56], [0.01, 0.0, 21.25], [1.92, 11.64, 21.45], [0.01, 1.89, 21.43], [1.92, 1.95, 23.28], [3.45, 3.92, 23.94], [7.76, 3.88, 6.84], [1.95, 5.83, 7.01], [0.0, 3.89, 8.78], [1.94, 3.88, 8.8], [7.76, 5.82, 8.8], [1.94, 5.82, 10.64], [7.76, 3.88, 10.8], [1.94, 5.82, 13.11], [0.0, 3.88, 13.27], [1.94, 5.82, 15.1], [0.0, 5.82, 15.1], [1.94, 3.88, 15.1], [0.0, 3.88, 16.93], [1.94, 5.82, 17.09], [7.7, 3.85, 19.4], [1.81, 5.82, 19.55], [7.74, 3.87, 21.48], [1.96, 3.91, 21.35], [7.76, 5.82, 21.38], [1.83, 5.76, 23.27], [4.95, 7.81, 24.56], [7.76, 7.76, 6.84], [1.95, 9.71, 7.01], [0.0, 7.77, 8.78], [1.94, 7.76, 8.8], [7.76, 9.7, 8.8], [1.94, 9.71, 10.64], [7.76, 7.76, 10.8], [1.94, 9.7, 13.11], [0.0, 7.76, 13.27], [1.94, 9.7, 15.1], [0.0, 9.7, 15.1], [1.94, 7.76, 15.1], [0.0, 7.76, 16.93], [1.94, 9.7, 17.09], [0.05, 7.79, 19.41], [1.93, 9.71, 19.56], [7.76, 7.77, 21.49], [2.03, 7.75, 21.5], [0.01, 9.75, 21.46], [1.88, 9.77, 23.29], [3.95, 11.59, 23.29], [3.87, 11.64, 6.84], [5.83, 1.95, 7.01], [3.88, 0.0, 8.78], [5.82, 0.0, 8.8], [3.88, 1.94, 8.8], [5.82, 1.94, 10.64], [3.88, 0.0, 10.8], [5.82, 1.94, 13.11], [3.88, 0.0, 13.27], [5.82, 1.94, 15.1], [3.88, 1.94, 15.1], [5.82, 0.0, 15.1], [3.88, 0.0, 16.93], [5.82, 1.94, 17.09], [3.9, 11.63, 19.43], [5.81, 1.95, 19.56], [3.89, 11.63, 21.49], [5.88, 0.01, 21.44], [3.87, 2.0, 21.48], [5.84, 1.91, 23.3], [0.06, 3.83, 23.28], [3.87, 3.88, 6.84], [5.83, 5.83, 7.01], [3.88, 3.89, 8.78], [5.82, 3.88, 8.8], [3.88, 5.82, 8.8], [5.82, 5.82, 10.64], [3.88, 3.88, 10.8], [5.82, 5.82, 13.11], [3.88, 3.88, 13.27], [5.82, 5.82, 15.1], [3.88, 5.82, 15.1], [5.82, 3.88, 15.1], [3.88, 3.88, 16.93], [5.82, 5.82, 17.09], [3.93, 3.96, 19.46], [5.94, 5.79, 19.55], [3.86, 3.91, 21.3], [5.76, 3.88, 21.53], [3.9, 5.85, 21.67], [5.91, 5.83, 23.38], [0.05, 7.78, 23.29], [3.87, 7.76, 6.84], [5.83, 9.71, 7.01], [3.88, 7.77, 8.78], [5.82, 7.76, 8.8], [3.88, 9.7, 8.8], [5.82, 9.71, 10.64], [3.88, 7.76, 10.8], [5.82, 9.7, 13.11], [3.88, 7.76, 13.27], [5.82, 9.7, 15.1], [3.88, 9.7, 15.1], [5.82, 7.76, 15.1], [3.88, 7.76, 16.93], [5.82, 9.7, 17.09], [3.87, 7.68, 19.38], [5.85, 9.72, 19.57], [3.9, 7.73, 21.18], [5.8, 7.76, 21.43], [3.9, 9.62, 21.46], [5.89, 9.73, 23.4], [0.09, 11.63, 23.89], [1.89, 7.69, 46.56], [1.94, 4.79, 46.63], [7.12, 9.71, 46.92], [5.68, 7.68, 44.43], [0.48, 8.73, 44.42], [0.51, 5.85, 44.43], [1.79, 7.7, 42.16], [1.8, 4.82, 42.16], [6.98, 9.71, 42.16], [0.5, 11.58, 39.89], [0.51, 8.71, 39.89], [0.51, 5.83, 39.89], [1.79, 7.7, 37.63], [4.39, 8.71, 37.63], [6.98, 9.71, 37.63], [5.68, 7.7, 35.36], [0.51, 8.71, 35.36], [3.1, 9.71, 35.36], [1.79, 7.7, 33.09], [1.8, 4.82, 33.09], [6.98, 9.71, 33.09], [5.68, 7.7, 30.82], [0.51, 8.71, 30.82], [0.51, 5.83, 30.83], [1.78, 7.66, 28.57], [1.83, 4.78, 28.56], [6.97, 9.75, 28.53], [5.63, 7.62, 26.3], [0.49, 8.68, 26.35], [0.58, 5.85, 26.33], [4.47, 11.57, 46.56], [4.52, 8.67, 46.63], [1.95, 1.94, 46.92], [0.5, 11.56, 44.43], [3.07, 0.97, 44.42], [3.09, 9.73, 44.43], [4.38, 11.58, 42.16], [4.39, 8.71, 42.16], [1.81, 1.95, 42.16], [3.09, 3.82, 39.89], [3.1, 0.94, 39.89], [3.1, 9.71, 39.89], [4.38, 11.58, 37.63], [6.98, 0.94, 37.63], [1.81, 1.95, 37.63], [0.5, 11.58, 35.36], [3.1, 0.94, 35.36], [5.69, 1.95, 35.36], [4.38, 11.58, 33.09], [4.39, 8.71, 33.09], [1.81, 1.95, 33.09], [0.5, 11.58, 30.82], [3.1, 0.94, 30.82], [3.1, 9.71, 30.83], [4.39, 11.6, 28.59], [4.37, 8.71, 28.58], [1.79, 1.97, 28.55], [0.28, 0.05, 25.87], [2.99, 1.02, 26.32], [2.91, 9.92, 26.54], [7.06, 3.81, 46.56], [7.11, 0.91, 46.63], [4.54, 5.82, 46.92], [3.09, 3.8, 44.43], [5.66, 4.85, 44.42], [5.68, 1.97, 44.43], [6.97, 3.82, 42.16], [6.98, 0.94, 42.16], [4.4, 5.83, 42.16], [5.68, 7.7, 39.89], [5.68, 4.82, 39.89], [5.69, 1.95, 39.89], [6.97, 3.82, 37.63], [1.8, 4.82, 37.63], [4.4, 5.83, 37.63], [3.09, 3.82, 35.36], [5.68, 4.82, 35.36], [0.51, 5.83, 35.36], [6.97, 3.82, 33.09], [6.98, 0.94, 33.09], [4.4, 5.83, 33.09], [3.09, 3.82, 30.82], [5.68, 4.82, 30.82], [5.69, 1.95, 30.83], [7.03, 3.78, 28.64], [7.01, 0.91, 28.6], [4.36, 5.82, 28.57], [3.27, 3.85, 25.88], [5.81, 4.77, 26.48], [5.64, 1.96, 26.48]], "relaxed_positions_A": [[7.76, 11.64, 6.84], [1.95, 1.95, 7.01], [0.0, 0.0, 8.78], [1.94, 0.0, 8.8], [7.76, 1.94, 8.8], [1.94, 1.94, 10.64], [7.76, 0.0, 10.8], [1.94, 1.94, 13.11], [0.0, 0.0, 13.27], [1.94, 1.94, 15.1], [0.0, 1.94, 15.1], [1.94, 0.0, 15.1], [0.0, 0.0, 16.93], [1.94, 1.94, 17.09], [0.03, 11.63, 19.38], [1.95, 1.94, 19.58], [0.02, 0.0, 21.23], [1.93, 11.63, 21.44], [0.02, 1.89, 21.41], [1.94, 1.94, 23.3], [3.43, 3.91, 24.02], [7.76, 3.88, 6.84], [1.95, 5.83, 7.01], [0.0, 3.89, 8.78], [1.94, 3.88, 8.8], [7.76, 5.82, 8.8], [1.94, 5.82, 10.64], [7.76, 3.88, 10.8], [1.94, 5.82, 13.11], [0.0, 3.88, 13.27], [1.94, 5.82, 15.1], [0.0, 5.82, 15.1], [1.94, 3.88, 15.1], [0.0, 3.88, 16.93], [1.94, 5.82, 17.09], [7.71, 3.85, 19.38], [1.82, 5.83, 19.56], [7.76, 3.87, 21.47], [1.97, 3.91, 21.35], [7.77, 5.82, 21.38], [1.87, 5.77, 23.28], [4.94, 7.74, 24.46], [7.76, 7.76, 6.84], [1.95, 9.71, 7.01], [0.0, 7.77, 8.78], [1.94, 7.76, 8.8], [7.76, 9.7, 8.8], [1.94, 9.71, 10.64], [7.76, 7.76, 10.8], [1.94, 9.7, 13.11], [0.0, 7.76, 13.27], [1.94, 9.7, 15.1], [0.0, 9.7, 15.1], [1.94, 7.76, 15.1], [0.0, 7.76, 16.93], [1.94, 9.7, 17.09], [0.07, 7.8, 19.39], [1.95, 9.7, 19.57], [7.78, 7.77, 21.49], [2.04, 7.75, 21.47], [0.02, 9.75, 21.43], [1.89, 9.77, 23.29], [3.95, 11.65, 23.28], [3.87, 11.64, 6.84], [5.83, 1.95, 7.01], [3.88, 0.0, 8.78], [5.82, 0.0, 8.8], [3.88, 1.94, 8.8], [5.82, 1.94, 10.64], [3.88, 0.0, 10.8], [5.82, 1.94, 13.11], [3.88, 0.0, 13.27], [5.82, 1.94, 15.1], [3.88, 1.94, 15.1], [5.82, 0.0, 15.1], [3.88, 0.0, 16.93], [5.82, 1.94, 17.09], [3.91, 11.62, 19.41], [5.83, 1.95, 19.57], [3.9, 11.63, 21.48], [5.88, 0.01, 21.42], [3.88, 2.0, 21.44], [5.84, 1.91, 23.28], [0.05, 3.82, 23.27], [3.87, 3.88, 6.84], [5.83, 5.83, 7.01], [3.88, 3.89, 8.78], [5.82, 3.88, 8.8], [3.88, 5.82, 8.8], [5.82, 5.82, 10.64], [3.88, 3.88, 10.8], [5.82, 5.82, 13.11], [3.88, 3.88, 13.27], [5.82, 5.82, 15.1], [3.88, 5.82, 15.1], [5.82, 3.88, 15.1], [3.88, 3.88, 16.93], [5.82, 5.82, 17.09], [3.93, 3.97, 19.42], [5.95, 5.8, 19.57], [3.88, 3.91, 21.25], [5.78, 3.87, 21.5], [3.92, 5.84, 21.64], [5.94, 5.8, 23.37], [0.09, 7.81, 23.28], [3.87, 7.76, 6.84], [5.83, 9.71, 7.01], [3.88, 7.77, 8.78], [5.82, 7.76, 8.8], [3.88, 9.7, 8.8], [5.82, 9.71, 10.64], [3.88, 7.76, 10.8], [5.82, 9.7, 13.11], [3.88, 7.76, 13.27], [5.82, 9.7, 15.1], [3.88, 9.7, 15.1], [5.82, 7.76, 15.1], [3.88, 7.76, 16.93], [5.82, 9.7, 17.09], [3.9, 7.69, 19.37], [5.85, 9.72, 19.58], [3.92, 7.73, 21.19], [5.82, 7.76, 21.41], [3.92, 9.62, 21.48], [5.88, 9.73, 23.4], [0.09, 11.62, 23.92], [1.82, 7.69, 46.56], [1.87, 4.79, 46.63], [7.06, 9.7, 46.92], [5.61, 7.68, 44.43], [0.42, 8.73, 44.42], [0.44, 5.85, 44.43], [1.73, 7.7, 42.16], [1.74, 4.82, 42.16], [6.92, 9.71, 42.16], [0.44, 11.58, 39.89], [0.44, 8.7, 39.89], [0.45, 5.82, 39.89], [1.73, 7.7, 37.63], [4.32, 8.7, 37.63], [6.92, 9.71, 37.63], [5.61, 7.7, 35.36], [0.44, 8.7, 35.36], [3.04, 9.71, 35.36], [1.73, 7.7, 33.09], [1.74, 4.82, 33.09], [6.92, 9.71, 33.09], [5.61, 7.7, 30.83], [0.44, 8.7, 30.83], [0.45, 5.82, 30.83], [1.71, 7.67, 28.54], [1.75, 4.79, 28.59], [6.88, 9.76, 28.55], [5.49, 7.65, 26.26], [0.37, 8.71, 26.37], [0.52, 5.84, 26.31], [4.41, 11.57, 46.56], [4.46, 8.67, 46.63], [1.88, 1.94, 46.92], [0.44, 11.56, 44.43], [3.0, 0.96, 44.42], [3.03, 9.73, 44.43], [4.32, 11.58, 42.16], [4.32, 8.7, 42.16], [1.74, 1.94, 42.16], [3.02, 3.82, 39.89], [3.03, 0.94, 39.89], [3.04, 9.71, 39.89], [4.32, 11.58, 37.63], [6.91, 0.94, 37.63], [1.74, 1.94, 37.63], [0.44, 11.58, 35.36], [3.03, 0.94, 35.36], [5.62, 1.94, 35.36], [4.32, 11.58, 33.09], [4.32, 8.7, 33.09], [1.74, 1.94, 33.09], [0.44, 11.58, 30.83], [3.03, 0.94, 30.83], [3.04, 9.71, 30.83], [4.33, 11.58, 28.56], [4.3, 8.7, 28.6], [1.71, 1.99, 28.57], [0.25, 0.05, 25.89], [2.91, 1.03, 26.35], [2.87, 9.89, 26.51], [7.0, 3.8, 46.56], [7.04, 0.91, 46.63], [4.47, 5.82, 46.92], [3.03, 3.8, 44.43], [5.59, 4.84, 44.42], [5.62, 1.97, 44.43], [6.9, 3.82, 42.16], [6.91, 0.94, 42.16], [4.33, 5.82, 42.16], [5.61, 7.7, 39.89], [5.62, 4.82, 39.89], [5.62, 1.94, 39.89], [6.9, 3.82, 37.63], [1.74, 4.82, 37.63], [4.33, 5.82, 37.63], [3.02, 3.82, 35.36], [5.62, 4.82, 35.36], [0.45, 5.82, 35.36], [6.9, 3.82, 33.09], [6.91, 0.94, 33.09], [4.33, 5.82, 33.09], [3.02, 3.82, 30.83], [5.62, 4.82, 30.83], [5.62, 1.94, 30.83], [6.95, 3.77, 28.61], [6.94, 0.91, 28.61], [4.27, 5.84, 28.59], [3.19, 3.84, 25.95], [5.72, 4.82, 26.5], [5.57, 1.95, 26.48]], "largest_force_eV_per_A": 0.04}, "notes_on_the_results": {"warnings": ["The slab of Sr₂TiO₄ carries a field, by which its levels are put 0.32 eV lower at the interface than in its middle. The values are less sure for that.", "In r²SCAN's narrower gaps the two crystals' bands overlap, so charge that passes between them may make the offsets too small.", "The joined cell has rearranged, moving an atom of O in Sr₂TiO₄ by 1.5 Å, and another search could end elsewhere.", "The crystals have begun to react or mix, and the values include that. These atoms have lost at least half of their shortest bonds to their own crystal, and are bonded to the other: 3 O of Sr₂TiO₄ (from Ti to Sc)."]}, "run_times": ["structure search with the learned potential PET-MAD and D3 (216 atoms): 432 s on 16 vCPUs (AMD EPYC).", "r²SCAN+rVV10 potentials and edges of a bulk crystal in our DFT code, 2 runs (3 to 7 atoms): 4 s each on 16 vCPUs (AMD EPYC).", "HSE06 band edges of a bulk crystal in our DFT code, 2 runs (3 to 7 atoms): 5 to 10 s each on 16 vCPUs (AMD EPYC).", "r²SCAN+rVV10 relaxation of a slab in our DFT code, 3 runs (90 to 216 atoms): 73 to 657 s each on 16 vCPUs (AMD EPYC, Intel Xeon).", "r²SCAN+rVV10 single point of a slab in our DFT code, 3 runs (90 to 216 atoms): 39 to 537 s each on 16 vCPUs (AMD EPYC)."]}